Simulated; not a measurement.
{"reaction": "Mo(CH2CHCH2)4 + Si2H6 → MoH(CH2CHCH2)3 + CH2CHCH2SiH2SiH3", "what": "Exchange of ligands in the gas: CH2CHCH2 on Mo changes places with H on the Si of Si2H6.", "abbreviations": {"CH2CHCH2": "allyl"}, "about": "One reaction of two uncharged molecules in the gas. The first is a precursor for atomic layer or chemical vapour deposition, a fragment of one or the product of its earlier exchanges, and the other a co-reactant, etchant, by-product or radical that it may meet. Such reactions run where doses overlap, and are only analogues of those on a surface. The reaction was listed by rule, so the same pair may react faster in another way, and its molecules may never have been made. Each is taken as a monomer, though some, such as BH3 and many of Al's, dimerise. Formulas show which atoms are joined, and no multiple bonds.", "method": {"program": "PySCF 2.15.1, in Gaussian basis sets with density fitting. Elements beyond Kr have scalar-relativistic core potentials, and lighter ones no relativity.", "search": "The learned potential OrbMol-v2 searched each molecule's shapes, conformers and spins. It sought the path from random guesses with the bonds half made, and by drawing the free molecules together, and followed each saddle down on both sides. Isomers of one complex are taken to interconvert freely.", "structures": "The lowest few forms of each molecule and the lowest path's saddles were relaxed in ωB97X-D3(BJ), in def2-TZVP with def2-SVP on C and H. So were that path's intermediates, and the reactants' complex and the deepest one where the potential binds them by over 34 kJ/mol, in one whole spin. That functional also gave the harmonic vibrations (by finite differences), the dipoles, the Mayer bond orders and the Hirshfeld charges, whose free atoms are spherical, spin-restricted Hartree–Fock ones.", "energies": "Single points on those structures in def2-TZVPD, with no counterpoise correction. ωB97M-V is the main method, and each molecule has the spin that is lowest in it. Open shells are unrestricted, and so is a singlet saddle, pair's complex or molecule with a partly filled d shell, where ωB97X-D3(BJ) finds that lower. Those states were tested for stability only in that functional, from which the others start. The d⁰ molecules of Cr, Ru and Os were tested too, unless a doubt says otherwise, but are taken as open shells only where all four functionals prefer that by 8 kJ/mol or more, since exact exchange favours it. Other singlet molecules are restricted and untested. r²SCAN has no exact exchange, and usually puts barriers too low. Spin–orbit coupling is left out, but for the levels of free O, OH and halogen atoms, which are from separate first-order PBE0 runs in our DFT code.", "thermal_terms": "Ideal gases at 1 bar, of rigid rotors with unscaled harmonic vibrations, each in one conformer. The entropy of modes under about 100 cm⁻¹ is damped by Grimme's formula. All the methods share these terms.", "rates": "Transition-state theory from the free reactants over each saddle, with Eckart's tunnelling. That is in series with their meeting, as hard spheres 5 Å across, and with the products' parting, by detailed balance with such a meeting (or for a single product, with its falling apart at kT/h). They're forward rates, in the limit of high pressure, with any complex in a steady state. An error of 10 kJ/mol changes one eightfold at 300 °C. The shared entropies' error can be tenfold too, and isn't in the spread."}, "known_errors": ["Against measurements on small molecules, ωB97M-V missed three of our five marks. Its reaction enthalpies are off by 7 kJ/mol on average (8%) in 27 cases with no transition metal, which passed, and by 20 (24%) in 14 with one, which missed. Its 16 rates of abstraction are off threefold on average, which passed. Its 12 other rates are off twentyfold, and their changes between like cases by 106%, which missed. The worst are its only two of transition metals: Ti(NMe2)4 with NH3 is ten million times too slow, for no known reason, and Fe(CO)4 with H2, which changes spin, 20,000 times too fast. Its 20 activation energies are off by 7 kJ/mol (42%), which missed. In that order CCSD(T), which lacks that Ti case, is off by 6%, 16%, elevenfold, eightfold and 21%. Four more cases have no calculated rate. Nearly all the rates are of silanes and germanes, and none is of Mo, W, Ru, Rh or Ir, nor of an exchange between centres, a silylation, an addition to an oxo or a transfer of O.", "In 47 random cases with a rate, most of them small, a separate search from other random starts gave one over ten times higher in 1 (2%), by 300,000 times, and over ten times lower in 2.", "DFT refines only the potential's lowest saddle for a stage, unless that fails. "], "molecules": {"Mo(CH2CHCH2)4": {"spin": "singlet", "reacting_bonds": ["Mo–C 2.29 Å, order 0.52; summed over that group's 3 donor atoms, 1.93"], "charges_e": ["Mo +0.48"], "dipole_D": 0.01, "symmetry_number": 4}, "Si2H6": {"spin": "singlet", "reacting_bonds": ["Si–H 1.49 Å, order 0.95"], "charges_e": ["Si +0.20"], "dipole_D": 0.0, "symmetry_number": 6}, "MoH(CH2CHCH2)3": {"spin": "singlet", "reacting_bonds": ["Mo–H 1.68 Å, order 0.90"], "charges_e": ["Mo +0.49"], "dipole_D": 1.17, "symmetry_number": 1}, "CH2CHCH2SiH2SiH3": {"spin": "singlet", "reacting_bonds": ["Si–C 1.89 Å, order 1.04"], "charges_e": ["Si +0.23"], "dipole_D": 0.81, "symmetry_number": 1}}, "reaction_enthalpy_at_298_K_kJ_mol": {"ωB97M-V": 41.6, "PW6B95-D3(BJ)": 56.2, "PBE0-D3(BJ)": 37.0, "r²SCAN-D4": 38.2, "range": "19.2 kJ/mol, 44% of their mean size", "signs": "agree"}, "of_which_zero_point_kJ_mol": -11.1, "reaction_entropy_at_298_K_J_mol_K": 78.4, "ωB97M-V_reaction_free_energy_at_1_bar_kJ_mol": {"100 °C": 13.2, "200 °C": 6.6, "300 °C": 0.1, "400 °C": -6.2}, "paths": [{"whole_spin": "singlet", "tries": 176, "path": "The lowest found. A lower one may exist.", "stages": [{"saddle_between": "the reactants' complex and the products' complex, by descents in DFT", "imaginary_mode_cm-1": "51i", "enthalpy_over_the_free_reactants_at_298_K_kJ_mol": {"ωB97M-V": 125.8, "PW6B95-D3(BJ)": 117.8, "PBE0-D3(BJ)": 111.0, "r²SCAN-D4": 124.2, "range": "14.8 kJ/mol, 12% of their mean size", "signs": "agree"}, "of_which_zero_point_kJ_mol": 3.2, "entropy_at_298_K_J_mol_K": -151.2, "parting": ["Mo–C 2.59 Å, order 0.36", "Si–H 1.67 Å, order 0.35"], "forming": ["Mo–H 1.71 Å, order 0.53", "Si–C 2.13 Å, order 0.58"], "other_bonds_between_the_two": ["Mo–Si 2.76 Å, order 0.40"], "charge_on_the_first_reactants_atoms_e": 0.19, "structure_Å": "Mo 0.00 0.00 0.00; C -1.45 -1.27 -1.19; H -1.97 -2.09 -0.69; H -2.12 -0.59 -1.73; C -0.15 -1.52 -1.69; H 0.32 -2.49 -1.51; C 0.65 -0.47 -2.17; H 1.70 -0.68 -2.39; H 0.21 0.31 -2.79; C -1.43 1.79 -1.20; H -0.48 1.54 -1.68; H -2.21 1.30 -1.80; C -1.58 3.28 -1.32; H -2.57 3.68 -1.08; C -0.62 4.14 -1.67; H 0.39 3.81 -1.94; H -0.82 5.22 -1.72; C 0.72 1.24 1.83; H 1.53 0.68 2.31; H -0.03 1.62 2.53; C 0.94 1.98 0.66; H 0.29 2.83 0.45; C 1.74 1.50 -0.40; H 2.66 0.94 -0.20; H 1.75 2.06 -1.33; C 1.79 -1.23 0.64; H 2.35 -0.72 1.42; H 2.42 -1.63 -0.16; C 0.62 -1.97 0.95; H 0.38 -2.86 0.37; C -0.38 -1.46 1.78; H -1.33 -2.00 1.83; H -0.16 -0.87 2.67; Si -4.34 1.27 0.09; H -4.67 2.01 -1.17; H -4.59 -0.18 -0.20; H -5.31 1.69 1.14; Si -2.14 1.54 0.80; H -1.50 0.01 0.83; H -2.36 1.09 2.24; H -1.80 2.96 1.13"}], "lowest_complexes_found": [{"what": "the products' complex", "enthalpy_over_the_free_reactants_at_298_K_kJ_mol": {"ωB97M-V": -15.9, "PW6B95-D3(BJ)": -13.9, "PBE0-D3(BJ)": -34.8, "r²SCAN-D4": -19.6, "range": "20.9 kJ/mol, 99% of their mean size", "signs": "agree"}, "entropy_at_298_K_J_mol_K": -135.6, "parting": ["Mo–C 3.88 Å, order 0.03", "Si–H 1.72 Å, order 0.38"], "forming": ["Mo–H 1.71 Å, order 0.52", "Si–C 1.90 Å, order 1.03"], "other_bonds_between_the_two": ["Mo–Si 2.67 Å, order 0.44", "Mo–H 1.75 Å, order 0.45"], "charge_on_the_first_reactants_atoms_e": 0.09}]}], "rates": {"°C": [100, 200, 300, 400], "log10_rate_constant_cm3_per_molecule_and_s": {"ωB97M-V": [-32.1, -28.3, -25.8, -24.1], "PW6B95-D3(BJ)": [-30.9, -27.4, -25.1, -23.4], "PBE0-D3(BJ)": [-30.0, -26.7, -24.5, -22.9], "r²SCAN-D4": [-31.8, -28.1, -25.7, -23.9], "range": [2.1, 1.6, 1.3, 1.2]}, "ωB97M-V_log10_chance_per_collision": [-22.6, -18.8, -16.4, -14.7], "ωB97M-V_limited_at_300_°C_by": "a saddle", "ωB97M-V_tunnelling_factor_at_the_highest_saddle": [1.0, 1.0, 1.0, 1.0]}, "doubts": ["Some of these results are doubtful; see the notes after them."], "notes_on_the_results": {"doubts": ["On the potential the singlet saddle's descent towards the reactants stops in a strained form, about 104 kJ/mol over them. The way between the two wasn't sought, so the barrier may be higher."]}, "run_times": ["search over shapes, conformers and spins, with the learned potential OrbMol-v2, 2 runs (26 to 33 atoms): 248 to 348 s each on 16 vCPUs (AMD EPYC).", "ωB97X-D3(BJ) relaxations and vibrations, and single points in four functionals, in PySCF, 2 runs (26 to 33 atoms): 3,272 to 3,839 s each on 16 vCPUs (AMD EPYC).", "search over shapes, conformers and spins, with the learned potential OrbMol-v2, 2 runs (8 to 15 atoms): 16 to 28 s each on 4 vCPUs (Intel Xeon).", "ωB97X-D3(BJ) relaxations and vibrations, and single points in four functionals, in PySCF (8 atoms): 60 s on 4 vCPUs (AMD EPYC).", "ωB97X-D3(BJ) relaxations and vibrations, and single points in four functionals, in PySCF (15 atoms): 366 s on 8 vCPUs (AMD EPYC).", "search for a reaction's path, with the learned potential OrbMol-v2, 2 runs (41 atoms): 3,273 to 3,375 s each on 16 vCPUs (AMD EPYC).", "ωB97X-D3(BJ) saddle search and vibrations, and single points in four functionals, in PySCF (41 atoms): 34,590 s on 16 vCPUs (AMD EPYC).", "ωB97X-D3(BJ) relaxation of a complex, its vibrations, and single points in four functionals, in PySCF (41 atoms): 15,559 s on 16 vCPUs (AMD EPYC)."]}